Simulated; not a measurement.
{"series": "Paramagnetic pairs with Si on a site of Ga in wurtzite GaN, at the charge +1", "what_changes": "its partner (a small v is a vacancy)", "about": "These values are gathered from the members' own records, and the series may have further members that aren't given here. A pair of members is compared in the methods that have both. The methods disagree on it if two put it in opposite orders, each by more than any stated margin, and it's otherwise too close to tell if one is within that margin. Signs are counted likewise. A percentage is null where the mean size is within the margin. Agreement between methods doesn't show that they're right.", "quantities": [{"quantity": "the principal hyperfine coupling of ⁶⁹Ga, for the shell and along the axis where it's largest in HSE06, in MHz", "methods_and_checks": ["These are calculated by DFT in VASP, in HSE06, a dielectric-dependent PBE0, r²SCAN and PBEsol, all at HSE06's static structure, with no spin–orbit coupling. Even in the hybrids, a small isotropic part can be off by tens of per cent or more for that reason, as each record's tests on radicals show. Each cell has one k-point. For the same spin density a coupling goes as 1/S. Against measured couplings, HSE06's median error in size was 7% for nuclei other than transition-metal guests' own, which passed our check, and 39% for those, which missed it: d³ and d⁵ ions were too small, and the d⁷ and d⁸ ions of Co, Ni and Cu too large."], "members": [{"member": "Ca_Ga, S = 1/2", "HSE06": -101.0, "DD-PBE0": -96.6, "r²SCAN": -95.6, "PBEsol": -59.8}, {"member": "Cd_Ga, S = 1/2", "HSE06": -97.5, "DD-PBE0": -88.7, "r²SCAN": -79.5, "PBEsol": -49.5}, {"member": "Fe_Ga, S = 5/2", "HSE06": 9.18, "DD-PBE0": 10.1, "r²SCAN": 10.4, "PBEsol": 14.1}, {"member": "Li_Ga, S = 1", "HSE06": -60.2, "DD-PBE0": -57.4, "r²SCAN": -57.7, "PBEsol": -39.9}, {"member": "Mn_Ga, S = 2", "HSE06": 19.1, "DD-PBE0": 19.8, "r²SCAN": 22.9, "PBEsol": 23.7}, {"member": "N_i, S = 1/2", "HSE06": 143.0, "DD-PBE0": 145.0, "r²SCAN": 156.0, "PBEsol": 153.0}, {"member": "v_Ga, S = 3/2", "note": "another state is close", "HSE06": -38.6, "DD-PBE0": -37.2, "r²SCAN": -39.5, "PBEsol": -33.0}], "agreement": {"margin": 1.0, "all methods": {"on_each_member's_sign": {"agree": 7, "disagree": 0}, "on_each_pair's_order": {"agree": 21, "disagree": 0}}, "DD-PBE0 against HSE06": {"on_each_member's_sign": {"agree": 7, "disagree": 0}, "on_each_pair's_order": {"agree": 21, "disagree": 0}, "mean_difference": 3.0, "mean_absolute_difference_as_percent_of_the_mean_size": 4.5, "mean_absolute_difference_in_changes_between_members_as_percent_of_their_mean_size": 3.2}, "r²SCAN against HSE06": {"on_each_member's_sign": {"agree": 7, "disagree": 0}, "on_each_pair's_order": {"agree": 21, "disagree": 0}, "mean_difference": 6.15, "mean_absolute_difference_as_percent_of_the_mean_size": 9.6, "mean_absolute_difference_in_changes_between_members_as_percent_of_their_mean_size": 8.0}, "PBEsol against HSE06": {"on_each_member's_sign": {"agree": 7, "disagree": 0}, "on_each_pair's_order": {"agree": 21, "disagree": 0}, "mean_difference": 19.2, "mean_absolute_difference_as_percent_of_the_mean_size": 28.7, "mean_absolute_difference_in_changes_between_members_as_percent_of_their_mean_size": 21.0}}}, {"quantity": "the principal hyperfine coupling of ¹⁴N, for the shell and along the axis where it's largest in HSE06, in MHz", "methods_and_checks": ["These are calculated by DFT in VASP, in HSE06, a dielectric-dependent PBE0, r²SCAN and PBEsol, all at HSE06's static structure, with no spin–orbit coupling. Even in the hybrids, a small isotropic part can be off by tens of per cent or more for that reason, as each record's tests on radicals show. Each cell has one k-point. For the same spin density a coupling goes as 1/S. Against measured couplings, HSE06's median error in size was 7% for nuclei other than transition-metal guests' own, which passed our check, and 39% for those, which missed it: d³ and d⁵ ions were too small, and the d⁷ and d⁸ ions of Co, Ni and Cu too large."], "members": [{"member": "Ca_Ga, S = 1/2", "HSE06": 100.0, "DD-PBE0": 93.7, "r²SCAN": 106.0}, {"member": "Cd_Ga, S = 1/2", "HSE06": 77.1, "DD-PBE0": 67.9, "r²SCAN": 65.5, "PBEsol": 35.0}, {"member": "Fe_Ga, S = 5/2", "HSE06": 7.2, "DD-PBE0": 7.1, "r²SCAN": 8.59, "PBEsol": 6.49}, {"member": "Li_Ga, S = 1", "HSE06": 48.5, "DD-PBE0": 45.1, "r²SCAN": 52.9, "PBEsol": 28.2}, {"member": "Mn_Ga, S = 2", "HSE06": -5.1, "DD-PBE0": -4.35, "r²SCAN": -3.31, "PBEsol": -2.67}, {"member": "N_i, S = 1/2", "HSE06": 101.0, "DD-PBE0": 96.2, "r²SCAN": 121.0, "PBEsol": 80.4}, {"member": "v_Ga, S = 3/2", "note": "another state is close", "HSE06": 37.7, "DD-PBE0": 36.2, "r²SCAN": 45.1, "PBEsol": 29.0}]}]}